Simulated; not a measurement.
{"formula": "Y3AlVS7", "space_group": "P6_3", "property": "Bader charges", "method": {"name": "r²SCAN, with Bader's analysis of the density", "program": "our DFT code", "known_error": "In our tests on over 100 crystals, our DFT code's and VASP's mean charges of an element differed by 0.01 e in the median, and by about 0.3 e at most, in perchlorates, where our DFT code's match a calculation with all the electrons."}, "notes": ["Sites are numbered by element in the order of the structure's list, and are given only where an element's atoms differ by 0.05 e or more.", "A Bader charge is not an oxidation state: in a salt it's usually smaller, and in an alloy it also counts how the atoms share the space.", "Our own script averages the atoms' charges, and gives any maximum of the density on a bond between two like atoms of a non-metal or metalloid to those atoms.", "The remaining notes are on the crystal's structure and ground state.", "r²SCAN can choose the wrong magnetic order, or give one to a crystal that really has none."], "caution": "The crystal's structure or ground state is in some doubt; see the notes after the results.", "structure": {"cell": {"a": 9.629, "c": 6.156}, "sites": [["Y", "6c", 0.1535, 0.3789, 0], ["Al", "2b", "1/3", "2/3", 0.4254], ["V", "2a", 0, 0, 0.3406], ["S", "2b", "1/3", "2/3", 0.788], ["S", "6c", 0.0919, 0.5712, 0.2707], ["S", "6c", 0.1029, 0.2365, 0.5932]], "relaxed_in": "r²SCAN", "starting_structure": "a guess, made by putting other elements into another crystal's structure, and relaxing or resizing it with learned potentials"}, "values": {"mean_charges_e": {"Y": 2.05, "Al": 2.36, "V": 1.28, "S": -1.4}, "charges_of_unlike_sites_e": {"S1": -1.45, "S2": -1.44, "S3": -1.34}, "mean_basin_volumes_Å3": {"Y": 14.6, "Al": 4.9, "V": 10.4, "S": 26.9}}, "ground_state": {"method": "r²SCAN", "program": "our DFT code", "energy_above_hull_meV_per_atom": 0, "magnetic_order": "antiferromagnetic"}, "notes_on_the_results": {"notes": ["The remaining notes are on the crystal's structure and ground state.", "Without a U, the gap in r²SCAN of a compound with moments on an open d shell can be several times too narrow."]}, "run_times": {"this_property": ["Our DFT code, r²SCAN single point with Bader charges (24 atoms, 96 k-points, spin-polarised): 39 s on 16 vCPUs (AMD EPYC)."]}}